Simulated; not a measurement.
{"formula": "Ca6RuN5", "space_group": "Cmcm", "property": "magnetic ground state among collinear orders", "method": {"name": "r²SCAN", "program": "dft", "known_error": "On insulators without a U in our tests, it told rightly whether a magnet has a net moment or is an antiferromagnet in 124 of 135, missed measured ordered moments by 0.4 μB on average, and gave an order to 9 of 22 that really have none. Its competing phases and elements may have used one too. Put on one zero, their energies agreed within 0.13 meV per atom in nine of ten, but about one magnetic run in fifty ended in another state."}, "notes": ["The moments are spins alone, and a site's is that within a sphere whose radius is about 0.4 of its atom's shortest bond.", "A label such as N3 counts that element's sites, in the structure's order."], "caution": "Some of these results are doubtful; see the notes after them.", "values": {"magnetic_order": "antiferromagnetic", "kind_of_order_is_decided_in_this_method": false, "net_moment_μB_per_formula_unit": 0.0, "site_moments_μB": {"Ru": [0.43, -0.43], "N3": [0.13, -0.13], "N1": [0.03, -0.03]}, "list_of_orders_from_another_structure_or_filling": [{"order": "the ground state's order (spins opposed in all of the Ru–Ru pairs at 6.19 Å and none at 6.24 Å)", "energy_meV_per_magnetic_atom": -0.4}, {"order": "spins opposed in all of the Ru–Ru pairs at 6.19 Å and half at 6.24 Å", "energy_meV_per_magnetic_atom": -0.2}, {"order": "spins opposed in none of the Ru–Ru pairs at 6.19 Å and half at 6.24 Å", "energy_meV_per_magnetic_atom": -0.1}, {"order": "spins opposed in all of the Ru–Ru pairs at 6.19 Å and all at 6.24 Å", "energy_meV_per_magnetic_atom": -0.1}, {"order": "parallel spins", "energy_meV_per_magnetic_atom": 0}]}, "structure": {"cell": {"a": 10.769, "b": 6.297, "c": 12.378}, "sites": [["Ca", "8f", 0, 0.0954, 0.118], ["Ca", "16h", 0.196, 0.3004, 0.6174], ["Ru", "4c", 0, 0.4815, 0.25], ["N", "4c", 0, 0.792, 0.25], ["N", "8e", 0.1674, 0, 0], ["N", "8g", 0.1533, 0.3484, 0.25]], "relaxed_in": "r²SCAN", "starting_structure": "a guess, made by putting other elements into another crystal's structure, and relaxing or resizing it with learned potentials"}, "ground_state": {"method": "r²SCAN", "program": "dft", "energy_above_hull_meV_per_atom": 43}, "notes_on_the_results": {"notes": ["By their coarse meshes of k-points, the list's energies can be several meV off.", "The runs in the list of orders had another structure, spin state or filling of the orbitals than the ground state, so their energies don't measure the coupling of its spins.", "The lowest orders that were compared lie within 1 meV per magnetic atom of each other, so in this method the crystal would order only below about 10 K, if at all, unless other pairs of spins couple more strongly.", "The crystal's relaxation began in space group P6_3/mcm with 24 atoms in the primitive cell, and didn't keep that symmetry.", "The magnetic order is undecided, since the lowest states are too close to rank with confidence. One of them has a net moment of 1.0 μB per formula unit, and the values are for another. Spins are opposed in all of the Ru–Ru pairs at 6.19 Å and in none at 6.24 Å. The spins form alternating (001) layers, 6.2 Å apart. With its spins parallel, the net moment is 1.00 μB per formula unit, which counts the spin outside the spheres too.", "This is the lowest state found from 15 collinear starts. The list's distances and energies, per Ru, are from rougher runs with fewer k-points, on one structure close to the final one. With the two compared states relaxed and with the full k-points, this state lies 0.4 meV per Ru below parallel spins. The gap depends on the order: in r²SCAN and on the same k-points, another state, with a net moment of 1.0 μB per formula unit, has a gap that is 0.10 eV narrower. The list leaves out further states, from +0.5 up.", "The starting structure's symmetry leaves electrons in a partly filled degenerate level, so strains that split it were tried too, and led to this state.", "Parallel spins gain 164 meV per Ru on leaving the crystal's symmetry, under which the electrons share a degenerate level's orbitals equally. That comes from filling some of those orbitals rather than others, together with the distortion, and mostly from the filling if the atoms hardly move. The comparison of the orders allows for it.", "Without a U, the gap in r²SCAN of a compound with moments on an open d shell can be several times too narrow.", "The ground state leaves out spin–orbit coupling, which is strong on Ru, and can change or remove the moments, and with them the order and any gap."]}}